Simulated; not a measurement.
{"series": "Core-level shifts of the host's atoms around a guest on a site of Al next to Cl on a site of O in α-Al₂O₃", "what_changes": "the guest and the charge, and with them at times the shape or the kind of site", "about": "These values are gathered from the members' own records, and the series may have further members that aren't given here. A pair of members is compared in the methods that have both. The methods disagree on it if two put it in opposite orders, each by more than any stated margin, and it's otherwise too close to tell if one is within that margin. Signs are counted likewise. A percentage is null where the mean size is within the margin. Agreement between methods doesn't show that they're right.", "quantities": [{"quantity": "the O 1s shift of any O that is bonded to H, or else of the defect's own O, or else of the one whose bonds it changes most, or if our count of bonds finds none, of the one within 5.5 Å that has the largest initial-state shift, against its own site in the perfect crystal (or, if it's on none, the mean of the sites), in eV", "methods_and_checks": ["Each is a ΔSCF shift in VASP, with a whole core hole, on r²SCAN's structure in a cell of 190 sites, and is positive for a higher binding energy. A small v is a vacancy. This method missed its lab check: r²SCAN's shifts of hosts' atoms were a mean 56% off those measured for the same bonds at surfaces, at interfaces and in films, mostly too large at charged defects and too small at neutral ones, and its shifts of guests were 89% off. That of Si–H in silicon had the wrong sign, and no metal's line was checked."], "members": [{"member": "C_Al–Cl_O(+2)", "note": "The O is on or near a site of its own, 1.3 Å from the nearest part of the defect, and has 1 C at 1.30 Å and 2 Al at 1.97 to 2.06 Å.", "r²SCAN": 3.13, "HSE06": 3.15, "PBEsol": 2.98}, {"member": "C_Al–Cl_O(0)", "note": "The O is on or near a site of its own, 1.4 Å from the nearest part of the defect, and has 1 C at 1.39 Å and 2 Al at 1.88 to 2.15 Å. Another O's initial-state shift in r²SCAN is the other way, -1.28 eV against this one's +1.66.", "r²SCAN": 1.37, "HSE06": 1.41, "PBEsol": 1.32}], "agreement": {"margin": 0.1, "all methods": {"on_each_member's_sign": {"agree": 2, "disagree": 0}, "on_each_pair's_order": {"agree": 1, "disagree": 0}}, "HSE06 against r²SCAN": {"on_each_member's_sign": {"agree": 2, "disagree": 0}, "on_each_pair's_order": {"agree": 1, "disagree": 0}, "mean_difference": 0.03, "mean_absolute_difference_as_percent_of_the_mean_size": 1.3, "mean_absolute_difference_in_changes_between_members_as_percent_of_their_mean_size": 1.1}, "PBEsol against r²SCAN": {"on_each_member's_sign": {"agree": 2, "disagree": 0}, "on_each_pair's_order": {"agree": 1, "disagree": 0}, "mean_difference": -0.1, "mean_absolute_difference_as_percent_of_the_mean_size": 4.4, "mean_absolute_difference_in_changes_between_members_as_percent_of_their_mean_size": 5.7}}}]}